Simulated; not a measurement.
{"material": "P4/nmm SnO(001) on F-43m CdSe(100)", "family": "junctions of semiconductors and insulators", "design": {"substrate": "CdSe F-43m", "film": "SnO", "fit": 1}, "method": "One abrupt interface between two stoichiometric slabs in vacuum, at 0 K, with the film strained to the substrate. Indices are on the axes of each space group's standard setting. Each crystal was relaxed beforehand in r²SCAN+rVV10 in VASP. The learned potential PET-MAD ranked its faces and endings, and with D3 chose the arrangement, and but for magnetic metals and some other magnets set the film's thinning and inner displacements and each slab's far face, which DFT holds as they are. r²SCAN+rVV10 in our DFT code (PAW, 480 eV, dipole correction) relaxed up to 6 Å on each side of the interface, and the same atoms of each slab alone, for up to three pairs of endings. The values are those of the pair with the highest work of separation less the cost of its two cuts, which is the potential's less what the bare slabs gain in DFT. Band edges are those of the unstrained bulk crystals in HSE06, plus any spin–orbit shift from r²SCAN in VASP, lined up by the atoms' potentials in each slab's middle, and followed to the interface along any field there.", "check_against_measurements": {"summary": "The valence offsets were compared with published measurements on 103 pairs, whatever face was measured, and the conduction offsets on 40, many of them derived from measured gaps. They were 0.91 and 0.93 eV off (root mean square). Half of the valence offsets were within 0.38 eV, but 19 missed by over 1 eV, and the worst by 3.9 eV. Sorted afterwards, those with a face that is said to be made neutral by a partly filled plane, or with a warning of a field, did no better than predicting no change, and those with a gap of over 6 eV were about 1.2 eV off. The work and the dipole are unchecked. About a fifth of the library was added after this comparison: most of its magnets, ordered alloys and semimetals, every crystal of over 24 atoms, and those with Pr, Nd or a noble gas.", "properties": {"valence offset": {"bar": "missed, with a mean error in a change of 0.92 eV, against a bar of 0.35 and 1.76 for predicting no change", "least_change_taken_as_resolved": "0.95 eV"}, "conduction offset": {"bar": "missed, with a mean error in a change of 0.70 eV, against a bar of 0.35 and 1.42 for predicting no change", "least_change_taken_as_resolved": "0.95 eV"}}}, "known_limit": "Our DFT code often warns that a k-mesh, which is shifted off Γ, lacks the crystal's symmetry. For 107 bulk crystals with that warning, the HSE06 gaps were within 0.1 eV of VASP's. Its effect on the slabs is untested.", "warnings": ["Nothing tests how far the two crystals would react in time, or whether this interface could be grown. Other faces, endings or oxygen contents can give very different values."], "caution": "Some of these results are doubtful; see the notes after them.", "substrate": {"formula": "CdSe", "space_group": "F-43m", "lattice_lengths_A": [6.111, 6.111, 6.111], "face": "(100)", "cells_in_the_ending": 2, "outer_planes_before_relaxing": "Cd, Se₂ at 1.5 Å", "on_the_relaxed_bare_face": "each element's outermost atom lies at a depth of 0.0 Å for Cd and 0.1 Å for Se", "hse06_gap_eV": 1.39, "r2scan_rvv10_gap_without_spin_orbit_coupling_eV": 1.01, "spin_orbit_coupling_included": true, "bare_ionisation_energy_eV": 5.83, "bare_electron_affinity_eV": 4.44}, "film": {"formula": "SnO", "space_group": "P4/nmm", "lattice_lengths_A": [3.797, 3.797, 4.771], "face": "(001)", "cells_in_the_ending": 1, "outer_planes_before_relaxing": "Sn, O₂ at 1.2 Å, Sn at 2.3 Å", "on_the_relaxed_bare_face": "each element's outermost atom lies at a depth of 0.0 Å for Sn and 1.1 Å for O", "note": "The lattice lengths are the unstrained crystal's, and the bare levels the strained film's.", "hse06_gap_eV": 0.24, "r2scan_rvv10_gap_without_spin_orbit_coupling_eV": -0.01, "spin_orbit_coupling_included": true, "bare_ionisation_energy_eV": 4.29, "bare_electron_affinity_eV": 4.05}, "fit": "5 cells of SnO(001) on 4 of CdSe(100), with [2-10] along [01-1], in 74.7 Å² and 164 atoms; the film is strained by +1.8% and +1.8% in the plane and −0.5% along its normal", "values": {"valence_offset_eV": 0.69, "conduction_offset_eV": -0.45, "work_of_separation_J_per_m2": 0.27, "shortest_distance_across_A": 3.07, "interface_dipole_eV": -0.84, "alignment": "straddling (type I), with the lower conduction edge in SnO and the higher valence edge in SnO"}, "standard_errors": {}, "definitions": {"valence_offset_eV": "The film's valence edge less the substrate's.", "conduction_offset_eV": "The film's conduction edge less the substrate's.", "work_of_separation_J_per_m2": "The energy to part the interface into two relaxed slabs, with the film still strained.", "shortest_distance_across_A": "The shortest distance between an atom of the substrate and one of the film.", "interface_dipole_eV": "How far joining raises the film's levels against the substrate's, from where a common vacuum level puts them."}, "search": ["the learned potential PET-MAD, with D3's dispersion, relaxed 32 placings of 2 pairs of endings, and has a work of separation of 0.27 J/m² for this one", "CdSe(100) is made neutral by a partly filled outer plane, and ends, before relaxing and in 2 cells of its face, in Cd, Se₂ at 1.5 Å", "SnO ends, before relaxing and in one cell of its face, in Sn, O₂ at 1.2 Å, Sn at 2.3 Å"], "other_endings": ["in the same DFT with CdSe ending in Se, Cd₂ at 1.5 Å, which ranks 0.21 J/m² behind: valence offset +0.93 eV, conduction offset −0.22 eV, dipole −1.25 eV and work of separation 0.35 J/m², with a bare ionisation energy of 6.48 eV for CdSe and Sn–Se nearest across (its joined cell's furthest atom, of Cd, moved 1.09 Å; less sure, for a rearranged bare slab)"], "bonding": "shortest distance across 3.07 Å (Sn–Cd, the film's atom first); contacts within 1.17 times their covalent radii and 0.7 Å of both atoms' shortest: Sn–Cd 2.7 per nm² at 3.07–3.14 Å", "structure": {"cell_A": [[0.0, 8.642, 0.0], [-8.642, 0.0, 0.0], [0.0, 0.0, 60.48]], "symbols": "Cd Se Se Cd Cd Se Se Cd Cd Se Se Cd Cd Se Se Cd Cd Se Se Cd Cd Se Se Cd Cd Se Se Cd Cd Se Se Cd Cd Se Se Cd Cd Se Se Cd Cd Se Se Cd Cd Se Se Cd Cd Se Se Cd Cd Se Se Cd Cd Se Se Cd Cd Se Se Cd Sn O O Sn Sn O O Sn Sn O O Sn Sn O O Sn Sn O O Sn Sn O O Sn Sn O O Sn Sn O O Sn Sn O O Sn Sn O O Sn Sn O O Sn Sn O O Sn Sn O O Sn Sn O O Sn Sn O O Sn Sn O O Sn Sn O O Sn Sn O O Sn Sn O O Sn Sn O O Sn Sn O O Sn Sn O O Sn Sn O O Sn Sn O O Sn Sn O O Sn", "substrate_atoms": 64, "positions_from_the_learned_potential_A": [[-0.01, 8.64, 6.98], [-6.77, 4.32, 7.1], [-1.88, 4.32, 7.1], [-2.16, 6.48, 8.65], [-2.17, 2.16, 8.66], [-0.0, 2.15, 10.2], [-0.01, 6.5, 10.2], [-4.32, 4.32, 11.72], [-8.64, 4.32, 11.72], [-6.48, 4.32, 13.25], [-2.16, 4.32, 13.25], [-6.48, 2.16, 14.78], [-2.16, 2.16, 14.78], [-0.0, 2.16, 16.3], [0.0, 6.48, 16.3], [-0.0, 0.0, 17.83], [0.0, 4.32, 17.83], [-6.48, 4.32, 19.36], [-2.16, 4.32, 19.36], [-2.16, 6.48, 20.89], [-2.16, 2.16, 20.89], [0.0, 2.16, 22.41], [0.0, 6.48, 22.41], [-0.0, 0.0, 23.94], [0.0, 4.32, 23.94], [-6.49, 4.36, 25.46], [-2.15, 4.28, 25.44], [-6.37, 2.22, 27.02], [-6.6, 6.51, 27.05], [-8.54, 2.06, 28.54], [-0.14, 6.87, 28.56], [-0.36, 4.44, 29.17], [-4.33, 4.31, 6.98], [-2.45, 8.64, 7.1], [-6.21, 8.64, 7.1], [-6.49, 2.16, 8.65], [-6.49, 6.48, 8.66], [-4.33, 6.47, 10.2], [-4.33, 2.17, 10.2], [-8.64, 8.64, 11.72], [-4.32, 8.64, 11.72], [-2.16, 0.0, 13.25], [-6.48, 8.64, 13.25], [-2.16, 6.48, 14.78], [-6.48, 6.48, 14.78], [-4.32, 6.48, 16.3], [-4.32, 2.16, 16.3], [-4.32, 4.32, 17.83], [-4.32, 0.0, 17.83], [-2.16, 0.0, 19.36], [-6.48, 0.0, 19.36], [-6.48, 2.16, 20.89], [-6.48, 6.48, 20.89], [-4.32, 6.48, 22.41], [-4.32, 2.16, 22.41], [-4.32, 4.32, 23.94], [-4.32, 0.0, 23.94], [-2.17, 8.59, 25.44], [-6.47, 0.02, 25.48], [-2.25, 6.42, 26.98], [-2.04, 2.1, 26.96], [-4.41, 6.04, 28.52], [-4.16, 2.27, 28.53], [-4.08, 8.47, 29.06], [-2.57, 1.82, 53.5], [-4.3, 0.95, 52.37], [-1.71, 0.09, 52.36], [-3.44, 7.87, 51.23], [-2.58, 1.82, 48.6], [-4.31, 0.95, 47.47], [-1.71, 0.09, 47.47], [-3.44, 7.87, 46.33], [-2.58, 1.82, 43.85], [-4.31, 0.95, 42.72], [-1.71, 0.09, 42.72], [-3.44, 7.87, 41.58], [-2.58, 1.82, 39.1], [-4.31, 0.95, 37.97], [-1.71, 0.09, 37.97], [-3.44, 7.87, 36.84], [-2.59, 1.86, 34.16], [-4.31, 1.02, 33.03], [-1.74, 0.07, 33.11], [-3.41, 7.94, 31.96], [-7.76, 3.55, 53.5], [-0.84, 2.68, 52.37], [-6.9, 1.82, 52.36], [-8.62, 0.96, 51.23], [-7.76, 3.54, 48.6], [-0.85, 2.68, 47.47], [-6.9, 1.81, 47.47], [-8.63, 0.95, 46.33], [-7.76, 3.54, 43.85], [-0.85, 2.68, 42.72], [-6.9, 1.81, 42.72], [-8.63, 0.95, 41.58], [-7.76, 3.54, 39.1], [-0.85, 2.68, 37.97], [-6.9, 1.81, 37.97], [-8.63, 0.95, 36.84], [-7.8, 3.53, 34.19], [-0.89, 2.67, 32.99], [-6.95, 1.8, 33.08], [-8.62, 0.9, 31.9], [-0.84, 7.01, 53.5], [-2.57, 6.14, 52.37], [-8.63, 5.28, 52.36], [-1.71, 4.41, 51.23], [-0.85, 7.0, 48.6], [-2.58, 6.14, 47.47], [-8.63, 5.27, 47.47], [-1.71, 4.41, 46.33], [-0.85, 7.0, 43.85], [-2.58, 6.14, 42.72], [-8.63, 5.27, 42.72], [-1.71, 4.41, 41.58], [-0.85, 7.0, 39.1], [-2.58, 6.14, 37.97], [-8.63, 5.27, 37.97], [-1.71, 4.41, 36.84], [-0.84, 6.96, 34.17], [-2.54, 6.16, 32.91], [-0.03, 5.22, 33.02], [-1.7, 4.39, 31.9], [-6.03, 0.09, 53.5], [-7.76, 7.87, 52.37], [-5.17, 7.01, 52.36], [-6.89, 6.14, 51.23], [-6.03, 0.09, 48.6], [-7.76, 7.87, 47.47], [-5.17, 7.0, 47.47], [-6.9, 6.14, 46.33], [-6.03, 0.09, 43.85], [-7.76, 7.87, 42.72], [-5.17, 7.0, 42.72], [-6.9, 6.14, 41.58], [-6.03, 0.09, 39.1], [-7.76, 7.87, 37.97], [-5.17, 7.0, 37.97], [-6.9, 6.14, 36.84], [-6.03, 0.1, 34.17], [-7.74, 7.78, 33.09], [-5.09, 7.05, 32.99], [-6.89, 6.12, 31.9], [-4.3, 5.28, 53.5], [-6.03, 4.41, 52.37], [-3.44, 3.55, 52.36], [-5.17, 2.68, 51.23], [-4.31, 5.27, 48.6], [-6.04, 4.41, 47.47], [-3.44, 3.54, 47.47], [-5.17, 2.68, 46.33], [-4.31, 5.27, 43.85], [-6.04, 4.41, 42.72], [-3.44, 3.54, 42.72], [-5.17, 2.68, 41.58], [-4.31, 5.27, 39.1], [-6.04, 4.41, 37.97], [-3.44, 3.54, 37.97], [-5.17, 2.68, 36.84], [-4.27, 5.31, 34.13], [-6.05, 4.45, 33.14], [-3.42, 3.61, 32.97], [-5.23, 2.73, 31.89]], "relaxed_positions_A": [[-0.01, 8.64, 6.98], [-6.77, 4.32, 7.1], [-1.88, 4.32, 7.1], [-2.16, 6.48, 8.65], [-2.17, 2.16, 8.66], [-0.0, 2.15, 10.2], [-0.01, 6.5, 10.2], [-4.32, 4.32, 11.72], [-8.64, 4.32, 11.72], [-6.48, 4.32, 13.25], [-2.16, 4.32, 13.25], [-6.48, 2.16, 14.78], [-2.16, 2.16, 14.78], [0.0, 2.16, 16.3], [0.0, 6.48, 16.3], [0.0, 0.0, 17.83], [0.0, 4.32, 17.83], [-6.48, 4.32, 19.36], [-2.16, 4.32, 19.36], [-2.16, 6.48, 20.89], [-2.16, 2.16, 20.89], [0.0, 2.16, 22.41], [0.0, 6.48, 22.41], [0.0, 0.0, 23.94], [0.0, 4.32, 23.94], [-6.49, 4.36, 25.47], [-2.15, 4.29, 25.45], [-6.37, 2.21, 27.01], [-6.59, 6.5, 27.05], [-8.56, 2.02, 28.54], [-0.14, 6.87, 28.58], [-0.33, 4.43, 29.08], [-4.33, 4.31, 6.98], [-2.45, 8.64, 7.1], [-6.21, 8.64, 7.1], [-6.49, 2.16, 8.65], [-6.49, 6.48, 8.66], [-4.33, 6.47, 10.2], [-4.33, 2.17, 10.2], [-8.64, 8.64, 11.72], [-4.32, 8.64, 11.72], [-2.16, 0.0, 13.25], [-6.48, 8.64, 13.25], [-2.16, 6.48, 14.78], [-6.48, 6.48, 14.78], [-4.32, 6.48, 16.3], [-4.32, 2.16, 16.3], [-4.32, 4.32, 17.83], [-4.32, 0.0, 17.83], [-2.16, 0.0, 19.36], [-6.48, 0.0, 19.36], [-6.48, 2.16, 20.89], [-6.48, 6.48, 20.89], [-4.32, 6.48, 22.41], [-4.32, 2.16, 22.41], [-4.32, 4.32, 23.94], [-4.32, 0.0, 23.94], [-2.17, 8.59, 25.44], [-6.47, 0.02, 25.49], [-2.25, 6.43, 26.98], [-2.05, 2.11, 26.94], [-4.41, 6.03, 28.54], [-4.17, 2.28, 28.54], [-4.08, 8.47, 29.03], [-2.58, 1.84, 53.35], [-4.31, 0.97, 52.21], [-1.72, 0.11, 52.21], [-3.44, 7.89, 51.08], [-2.58, 1.83, 48.44], [-4.31, 0.97, 47.31], [-1.72, 0.1, 47.31], [-3.45, 7.88, 46.18], [-2.58, 1.83, 43.69], [-4.31, 0.97, 42.56], [-1.72, 0.1, 42.56], [-3.45, 7.88, 41.43], [-2.58, 1.83, 38.94], [-4.31, 0.97, 37.81], [-1.72, 0.1, 37.81], [-3.45, 7.88, 36.68], [-2.59, 1.87, 34.18], [-4.32, 1.02, 33.06], [-1.74, 0.09, 33.13], [-3.42, 7.94, 31.98], [-7.76, 3.57, 53.35], [-0.85, 2.7, 52.21], [-6.9, 1.84, 52.21], [-8.63, 0.97, 51.08], [-7.77, 3.56, 48.44], [-0.86, 2.7, 47.31], [-6.91, 1.83, 47.31], [-8.63, 0.97, 46.18], [-7.77, 3.56, 43.69], [-0.86, 2.7, 42.56], [-6.91, 1.83, 42.56], [-8.63, 0.97, 41.43], [-7.77, 3.56, 38.94], [-0.86, 2.7, 37.81], [-6.91, 1.83, 37.81], [-8.63, 0.97, 36.68], [-7.8, 3.54, 34.19], [-0.89, 2.69, 33.01], [-6.95, 1.81, 33.1], [-8.64, 0.92, 31.91], [-0.85, 7.02, 53.35], [-2.58, 6.16, 52.21], [-8.63, 5.29, 52.21], [-1.72, 4.43, 51.08], [-0.86, 7.02, 48.44], [-2.58, 6.15, 47.31], [-8.63, 5.29, 47.31], [-1.72, 4.43, 46.18], [-0.86, 7.02, 43.69], [-2.58, 6.15, 42.56], [-8.63, 5.29, 42.56], [-1.72, 4.43, 41.43], [-0.86, 7.02, 38.94], [-2.58, 6.15, 37.81], [-8.63, 5.29, 37.81], [-1.72, 4.43, 36.68], [-0.84, 6.97, 34.18], [-2.55, 6.16, 32.95], [-0.02, 5.24, 33.03], [-1.71, 4.41, 31.9], [-6.04, 0.11, 53.35], [-7.76, 7.89, 52.21], [-5.18, 7.02, 52.21], [-6.9, 6.16, 51.08], [-6.04, 0.1, 48.44], [-7.77, 7.88, 47.31], [-5.18, 7.02, 47.31], [-6.91, 6.15, 46.18], [-6.04, 0.1, 43.69], [-7.77, 7.88, 42.56], [-5.18, 7.02, 42.56], [-6.91, 6.15, 41.43], [-6.04, 0.1, 38.94], [-7.77, 7.88, 37.81], [-5.18, 7.02, 37.81], [-6.91, 6.15, 36.68], [-6.04, 0.11, 34.19], [-7.74, 7.8, 33.1], [-5.11, 7.05, 33.03], [-6.89, 6.13, 31.91], [-4.31, 5.3, 53.35], [-6.04, 4.43, 52.21], [-3.45, 3.57, 52.21], [-5.17, 2.7, 51.08], [-4.31, 5.29, 48.44], [-6.04, 4.42, 47.31], [-3.45, 3.56, 47.31], [-5.18, 2.7, 46.18], [-4.31, 5.29, 43.69], [-6.04, 4.42, 42.56], [-3.45, 3.56, 42.56], [-5.18, 2.7, 41.43], [-4.31, 5.29, 38.94], [-6.04, 4.42, 37.81], [-3.45, 3.56, 37.81], [-5.18, 2.7, 36.68], [-4.29, 5.31, 34.15], [-6.05, 4.45, 33.14], [-3.44, 3.61, 32.98], [-5.24, 2.73, 31.91]], "largest_force_eV_per_A": 0.068}, "notes_on_the_results": {"warnings": ["CdSe's bare levels, and so the dipole, are those of its partly filled plane, and may be far from a real surface's. So may the line-up, where the crystals hardly bond.", "r²SCAN all but closes SnO's gap, so its edges are less sure.", "Alone, the slab of CdSe has rearranged, moving an atom of Cd by 1.3 Å, much as in the joined cell. Its bare levels are that slab's, and the work is measured against it."]}, "run_times": ["structure search with the learned potential PET-MAD and D3 (164 atoms): 470 s on 16 vCPUs (AMD EPYC).", "r²SCAN+rVV10 potentials and edges of a bulk crystal in our DFT code, 2 runs (2 to 4 atoms): 6 to 7 s each on 16 vCPUs (Intel Xeon).", "HSE06 band edges of a bulk crystal in our DFT code, 2 runs (2 to 4 atoms): 8 to 11 s each on 16 vCPUs (AMD EPYC, Intel Xeon).", "r²SCAN+rVV10 relaxation of a slab in our DFT code, 5 runs (64 to 164 atoms): 78 to 783 s each on 16 vCPUs (AMD EPYC, Intel Xeon).", "r²SCAN+rVV10 single point of a slab in our DFT code, 2 runs (164 atoms): 320 to 386 s each on 60 vCPUs (Intel Xeon).", "r²SCAN+rVV10 single point of a slab in our DFT code, 3 runs (64 to 100 atoms): 167 to 238 s each on 16 vCPUs (AMD EPYC, Intel Xeon)."]}